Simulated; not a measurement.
{"series": "Core-level shifts of the host's atoms around a guest on a site of N next to an interstitial H in cubic BN", "what_changes": "the guest and the charge, and with them at times the shape or the kind of site", "about": "These values are gathered from the members' own records, and the series may have further members that aren't given here. A pair of members is compared in the methods that have both. The methods disagree on it if two put it in opposite orders, each by more than any stated margin, and it's otherwise too close to tell if one is within that margin. Signs are counted likewise. A percentage is null where the mean size is within the margin. Agreement between methods doesn't show that they're right.", "quantities": [{"quantity": "the B 1s shift of the defect's own B, or else of the one whose bonds it changes most, or if our count of bonds finds none, of the one within 5.5 Å that has the largest initial-state shift, against its own site in the perfect crystal (or, if it's on none, the mean of the sites), in eV", "methods_and_checks": ["Each is a ΔSCF shift in VASP, with a whole core hole, on r²SCAN's structure in a cell of 216 sites, and is positive for a higher binding energy. A small v is a vacancy. This method missed its lab check: r²SCAN's shifts of hosts' atoms were a mean 56% off those measured for the same bonds at surfaces, at interfaces and in films, mostly too large at charged defects and too small at neutral ones, and its shifts of guests were 89% off. That of Si–H in silicon had the wrong sign, and no metal's line was checked. In our test on one pair of gas molecules, the frozen core of this PAW file for B made the B 1s shift 7% larger than all-electron ΔSCF's in PySCF."], "members": [{"member": "C_N–H_i(0)", "note": "The B is on or near a site of its own, 1.6 Å from the nearest part of the defect, and has 1 C at 1.56 Å and 3 N at 1.56 to 1.57 Å.", "r²SCAN": -0.92, "HSE06": -0.94, "PBEsol": -0.89}, {"member": "O_N–H_i(0)", "note": "The B is on or near a site of its own, 1.1 Å from the nearest part of the defect, and has 1 H at 1.11 Å and 3 N at 1.54 Å.", "r²SCAN": -1.53, "HSE06": -1.59, "PBEsol": -1.49}, {"member": "S_N–H_i(0)", "note": "The B is on or near a site of its own, 1.1 Å from the nearest part of the defect, and has 1 H at 1.14 Å, 3 N at 1.57 Å and 1 S at 2.00 Å.", "r²SCAN": -1.23, "HSE06": -1.23, "PBEsol": -1.21}], "agreement": {"margin": 0.1, "all methods": {"on_each_member's_sign": {"agree": 3, "disagree": 0}, "on_each_pair's_order": {"agree": 3, "disagree": 0}}, "HSE06 against r²SCAN": {"on_each_member's_sign": {"agree": 3, "disagree": 0}, "on_each_pair's_order": {"agree": 3, "disagree": 0}, "mean_difference": -0.0267, "mean_absolute_difference_as_percent_of_the_mean_size": 2.2, "mean_absolute_difference_in_changes_between_members_as_percent_of_their_mean_size": 9.8}, "PBEsol against r²SCAN": {"on_each_member's_sign": {"agree": 3, "disagree": 0}, "on_each_pair's_order": {"agree": 3, "disagree": 0}, "mean_difference": 0.03, "mean_absolute_difference_as_percent_of_the_mean_size": 2.4, "mean_absolute_difference_in_changes_between_members_as_percent_of_their_mean_size": 3.3}}}, {"quantity": "the N 1s shift of any N that is bonded to H, or else of the defect's own N, or else of the one whose bonds it changes most, or if our count of bonds finds none, of the one within 5.5 Å that has the largest initial-state shift, against its own site in the perfect crystal (or, if it's on none, the mean of the sites), in eV", "methods_and_checks": ["Each is a ΔSCF shift in VASP, with a whole core hole, on r²SCAN's structure in a cell of 216 sites, and is positive for a higher binding energy. A small v is a vacancy. This method missed its lab check: r²SCAN's shifts of hosts' atoms were a mean 56% off those measured for the same bonds at surfaces, at interfaces and in films, mostly too large at charged defects and too small at neutral ones, and its shifts of guests were 89% off. That of Si–H in silicon had the wrong sign, and no metal's line was checked."], "members": [{"member": "C_N–H_i(0)", "note": "The N is on or near a site of its own, 1.9 Å from the nearest part of the defect, and has 4 B at 1.55 to 1.58 Å. It was chosen for its initial-state shift.", "r²SCAN": 0.07, "HSE06": 0.08, "PBEsol": 0.08}, {"member": "O_N–H_i(0)", "note": "The N is on or near a site of its own, 1.9 Å from the nearest part of the defect, and has 4 B at 1.53 to 1.59 Å. It was chosen for its initial-state shift.", "r²SCAN": -0.2, "HSE06": -0.22, "PBEsol": -0.19}, {"member": "S_N–H_i(0)", "note": "The N is on or near a site of its own, 1.9 Å from the nearest part of the defect, and has 4 B at 1.54 to 1.57 Å. It was chosen for its initial-state shift. Another N's initial-state shift in r²SCAN is the other way, +0.25 eV against this one's -0.31.", "r²SCAN": -0.46, "HSE06": -0.47, "PBEsol": -0.42}], "agreement": {"margin": 0.1, "all methods": {"on_each_member's_sign": {"agree": 2, "disagree": 0, "too_close_to_tell": 1}, "on_each_pair's_order": {"agree": 3, "disagree": 0}}, "HSE06 against r²SCAN": {"on_each_member's_sign": {"agree": 2, "disagree": 0, "too_close_to_tell": 1}, "on_each_pair's_order": {"agree": 3, "disagree": 0}, "mean_difference": -0.00667, "mean_absolute_difference_as_percent_of_the_mean_size": 5.5, "mean_absolute_difference_in_changes_between_members_as_percent_of_their_mean_size": 5.7}, "PBEsol against r²SCAN": {"on_each_member's_sign": {"agree": 2, "disagree": 0, "too_close_to_tell": 1}, "on_each_pair's_order": {"agree": 3, "disagree": 0}, "mean_difference": 0.02, "mean_absolute_difference_as_percent_of_the_mean_size": 8.2, "mean_absolute_difference_in_changes_between_members_as_percent_of_their_mean_size": 5.7}}}]}